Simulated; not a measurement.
{"formula": "Y2AlSi", "space_group": "Pmc2_1", "property": "Bader charges", "method": {"name": "r²SCAN, with Bader's analysis of the density", "program": "our DFT code", "known_error": "In our tests on over 100 crystals, our DFT code's and VASP's mean charges of an element differed by 0.01 e in the median, and by about 0.3 e at most, in perchlorates, where our DFT code's match a calculation with all the electrons."}, "notes": ["Sites are numbered by element in the order of the structure's list, and are given only where an element's atoms differ by 0.05 e or more.", "A Bader charge is not an oxidation state: in a salt it's usually smaller, and in an alloy it also counts how the atoms share the space.", "Our own script averages the atoms' charges, and gives any maximum of the density on a bond between two like atoms of a non-metal or metalloid to those atoms.", "Electrons between the atoms, as in an electride, count as an atom's unless the density has a maximum there."], "caution": "The crystal's structure or ground state is in some doubt; see the notes after the results.", "structure": {"cell": {"a": 3.993, "b": 5.836, "c": 8.05}, "sites": [["Y", "2a", 0, 0.1291, 0], ["Y", "2b", 0.5, 0.3607, 0.3584], ["Al", "2a", 0, 0.3742, 0.6441], ["Si", "2b", 0.5, 0.1263, 0.7163]], "relaxed_in": "r²SCAN", "starting_structure": "a guess, made by putting other elements into another crystal's structure, and relaxing or resizing it with learned potentials"}, "values": {"mean_charges_e": {"Y": 1.5, "Al": -0.5, "Si": -2.49}, "charges_of_unlike_sites_e": {"Y1": 1.54, "Y2": 1.46}, "mean_basin_volumes_Å3": {"Y": 17.9, "Al": 24.3, "Si": 33.6}}, "ground_state": {"method": "r²SCAN", "program": "our DFT code", "energy_above_hull_meV_per_atom": 8, "magnetic_order": "antiferromagnetic"}, "notes_on_the_results": {"notes": ["The remaining notes are on the crystal's structure and ground state.", "The crystal lies 8 meV per atom above another structure of this formula, one built by analogy with a form of Pr₂AlSi, in space group Amm2.", "Only some starts reach its moments, and DFT often gives such a metal moments that the real one lacks, so this one's may not be real."]}, "run_times": {"this_property": ["Our DFT code, r²SCAN single point with Bader charges, 2 runs (16 atoms, 270 k-points, spin-polarised): 67 to 72 s each on 16 vCPUs (AMD EPYC)."]}}